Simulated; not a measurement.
{"series": "A free film of β (C2/m) Ga2O3 with (100) faces, 6 layers of cations thick, in a 2×1 cell, at its crystal's own lattice, with n × (HF taken up) on each face of the cell", "what_changes": "the number n", "about": "These values are gathered from the members' own records, and the series may have further members that aren't given here. A pair of members is compared in the methods that have both. The methods disagree on it if two put it in opposite orders, each by more than any stated margin, and it's otherwise too close to tell if one is within that margin. Signs are counted likewise. A percentage is null where the mean size is within the margin. Agreement between methods doesn't show that they're right.", "quantities": [{"quantity": "the mean surface energy of its two faces, against free HF at 0 K, in J/m²", "methods_and_checks": ["Single points, in VASP unless another code is named, on r²SCAN+rVV10 structures that the learned potential PET-MAD searched, at 0 K with static nuclei. One-shot HSE06 is HSE06's energy and levels on r²SCAN+rVV10's orbitals, without self-consistency. It hasn't been checked against measurements. A search with twice the effort, from another seed, found a lower form, by over 0.02 J/m², in 3 of 34 films with an ending or moved ions that keep their phase. The largest gain was 0.09 J/m², or 8% of their mean surface energy. The records give the forms so found, but a film with no such start may have missed as much."], "members": [{"member": "n = 2", "note": "The bare film that its change counts from lies on another cut of the crystal, so that change includes rearranging the film from one cut to the other.", "r²SCAN+rVV10": -0.312, "r²SCAN": -0.428, "PBEsol": -0.464, "LDA": -0.593, "one-shot HSE06": -0.393}, {"member": "n = 4", "note": "The bare film that its change counts from lies on another cut of the crystal, so that change includes rearranging the film from one cut to the other. Some of its molecules are on no cation, and its levels depend on how those are turned, so they aren't compared.", "r²SCAN+rVV10": -1.136, "r²SCAN": -1.188, "PBEsol": -1.065, "LDA": -1.405, "one-shot HSE06": -0.993}], "agreement": {"margin": 0.02, "all methods": {"on_each_member's_sign": {"agree": 2, "disagree": 0}, "on_each_pair's_order": {"agree": 1, "disagree": 0}}, "r²SCAN against r²SCAN+rVV10": {"on_each_member's_sign": {"agree": 2, "disagree": 0}, "on_each_pair's_order": {"agree": 1, "disagree": 0}, "mean_difference": -0.084, "mean_absolute_difference_as_percent_of_the_mean_size": 11.6, "mean_absolute_difference_in_changes_between_members_as_percent_of_their_mean_size": 7.8}, "PBEsol against r²SCAN+rVV10": {"on_each_member's_sign": {"agree": 2, "disagree": 0}, "on_each_pair's_order": {"agree": 1, "disagree": 0}, "mean_difference": -0.0405, "mean_absolute_difference_as_percent_of_the_mean_size": 15.4, "mean_absolute_difference_in_changes_between_members_as_percent_of_their_mean_size": 27.1}, "LDA against r²SCAN+rVV10": {"on_each_member's_sign": {"agree": 2, "disagree": 0}, "on_each_pair's_order": {"agree": 1, "disagree": 0}, "mean_difference": -0.275, "mean_absolute_difference_as_percent_of_the_mean_size": 38.0, "mean_absolute_difference_in_changes_between_members_as_percent_of_their_mean_size": 1.5}, "one-shot HSE06 against r²SCAN+rVV10": {"on_each_member's_sign": {"agree": 2, "disagree": 0}, "on_each_pair's_order": {"agree": 1, "disagree": 0}, "mean_difference": 0.031, "mean_absolute_difference_as_percent_of_the_mean_size": 15.5, "mean_absolute_difference_in_changes_between_members_as_percent_of_their_mean_size": 27.2}}}, {"quantity": "the film's energy over the compound's usual crystal, against free HF at 0 K, in meV per cation", "methods_and_checks": ["Single points, in VASP unless another code is named, on r²SCAN+rVV10 structures that the learned potential PET-MAD searched, at 0 K with static nuclei. One-shot HSE06 is HSE06's energy and levels on r²SCAN+rVV10's orbitals, without self-consistency. It hasn't been checked against measurements. A search with twice the effort, from another seed, found a lower form, by over 0.02 J/m², in 3 of 34 films with an ending or moved ions that keep their phase. The largest gain was 0.09 J/m², or 8% of their mean surface energy. The records give the forms so found, but a film with no such start may have missed as much."], "members": [{"member": "n = 2", "note": "The bare film that its change counts from lies on another cut of the crystal, so that change includes rearranging the film from one cut to the other.", "r²SCAN+rVV10": -57.4, "r²SCAN": -78.7, "PBEsol": -85.3, "LDA": -109.1, "one-shot HSE06": -72.3}, {"member": "n = 4", "note": "The bare film that its change counts from lies on another cut of the crystal, so that change includes rearranging the film from one cut to the other. Some of its molecules are on no cation, and its levels depend on how those are turned, so they aren't compared.", "r²SCAN+rVV10": -209.0, "r²SCAN": -218.6, "PBEsol": -195.9, "LDA": -258.4, "one-shot HSE06": -182.7}], "agreement": {"margin": 3.0, "all methods": {"on_each_member's_sign": {"agree": 2, "disagree": 0}, "on_each_pair's_order": {"agree": 1, "disagree": 0}}, "r²SCAN against r²SCAN+rVV10": {"on_each_member's_sign": {"agree": 2, "disagree": 0}, "on_each_pair's_order": {"agree": 1, "disagree": 0}, "mean_difference": -15.4, "mean_absolute_difference_as_percent_of_the_mean_size": 11.6, "mean_absolute_difference_in_changes_between_members_as_percent_of_their_mean_size": 7.7}, "PBEsol against r²SCAN+rVV10": {"on_each_member's_sign": {"agree": 2, "disagree": 0}, "on_each_pair's_order": {"agree": 1, "disagree": 0}, "mean_difference": -7.4, "mean_absolute_difference_as_percent_of_the_mean_size": 15.4, "mean_absolute_difference_in_changes_between_members_as_percent_of_their_mean_size": 27.0}, "LDA against r²SCAN+rVV10": {"on_each_member's_sign": {"agree": 2, "disagree": 0}, "on_each_pair's_order": {"agree": 1, "disagree": 0}, "mean_difference": -50.5, "mean_absolute_difference_as_percent_of_the_mean_size": 38.0, "mean_absolute_difference_in_changes_between_members_as_percent_of_their_mean_size": 1.5}, "one-shot HSE06 against r²SCAN+rVV10": {"on_each_member's_sign": {"agree": 2, "disagree": 0}, "on_each_pair's_order": {"agree": 1, "disagree": 0}, "mean_difference": 5.7, "mean_absolute_difference_as_percent_of_the_mean_size": 15.5, "mean_absolute_difference_in_changes_between_members_as_percent_of_their_mean_size": 27.2}}}, {"quantity": "the energy of the change from the bare film, against free HF at 0 K, in eV for each (HF taken up)", "methods_and_checks": ["Single points, in VASP unless another code is named, on r²SCAN+rVV10 structures that the learned potential PET-MAD searched, at 0 K with static nuclei. One-shot HSE06 is HSE06's energy and levels on r²SCAN+rVV10's orbitals, without self-consistency. It hasn't been checked against measurements. A search with twice the effort, from another seed, found a lower form, by over 0.02 J/m², in 3 of 34 films with an ending or moved ions that keep their phase. The largest gain was 0.09 J/m², or 8% of their mean surface energy. The records give the forms so found, but a film with no such start may have missed as much."], "members": [{"member": "n = 2", "note": "The bare film that its change counts from lies on another cut of the crystal, so that change includes rearranging the film from one cut to the other.", "r²SCAN+rVV10": -1.325, "r²SCAN": -1.215, "PBEsol": -1.163, "LDA": -1.509, "one-shot HSE06": -1.027}, {"member": "n = 4", "note": "The bare film that its change counts from lies on another cut of the crystal, so that change includes rearranging the film from one cut to the other. Some of its molecules are on no cation, and its levels depend on how those are turned, so they aren't compared.", "r²SCAN+rVV10": -1.117, "r²SCAN": -1.027, "PBEsol": -0.913, "LDA": -1.202, "one-shot HSE06": -0.845}], "agreement": {"margin": 0.03, "all methods": {"on_each_member's_sign": {"agree": 2, "disagree": 0}, "on_each_pair's_order": {"agree": 1, "disagree": 0}}, "r²SCAN against r²SCAN+rVV10": {"on_each_member's_sign": {"agree": 2, "disagree": 0}, "on_each_pair's_order": {"agree": 1, "disagree": 0}, "mean_difference": 0.1, "mean_absolute_difference_as_percent_of_the_mean_size": 8.2, "mean_absolute_difference_in_changes_between_members_as_percent_of_their_mean_size": 9.6}, "PBEsol against r²SCAN+rVV10": {"on_each_member's_sign": {"agree": 2, "disagree": 0}, "on_each_pair's_order": {"agree": 1, "disagree": 0}, "mean_difference": 0.183, "mean_absolute_difference_as_percent_of_the_mean_size": 15.0, "mean_absolute_difference_in_changes_between_members_as_percent_of_their_mean_size": 20.2}, "LDA against r²SCAN+rVV10": {"on_each_member's_sign": {"agree": 2, "disagree": 0}, "on_each_pair's_order": {"agree": 1, "disagree": 0}, "mean_difference": -0.134, "mean_absolute_difference_as_percent_of_the_mean_size": 11.0, "mean_absolute_difference_in_changes_between_members_as_percent_of_their_mean_size": 47.6}, "one-shot HSE06 against r²SCAN+rVV10": {"on_each_member's_sign": {"agree": 2, "disagree": 0}, "on_each_pair's_order": {"agree": 1, "disagree": 0}, "mean_difference": 0.285, "mean_absolute_difference_as_percent_of_the_mean_size": 23.3, "mean_absolute_difference_in_changes_between_members_as_percent_of_their_mean_size": 12.5}}}, {"quantity": "the mean surface stress, in N/m", "methods_and_checks": ["Single points, in VASP unless another code is named, on r²SCAN+rVV10 structures that the learned potential PET-MAD searched, at 0 K with static nuclei. One-shot HSE06 is HSE06's energy and levels on r²SCAN+rVV10's orbitals, without self-consistency. It hasn't been checked against measurements. A search with twice the effort, from another seed, found a lower form, by over 0.02 J/m², in 3 of 34 films with an ending or moved ions that keep their phase. The largest gain was 0.09 J/m², or 8% of their mean surface energy. The records give the forms so found, but a film with no such start may have missed as much."], "members": [{"member": "n = 2", "note": "The bare film that its change counts from lies on another cut of the crystal, so that change includes rearranging the film from one cut to the other.", "r²SCAN+rVV10": 0.07}, {"member": "n = 4", "note": "The bare film that its change counts from lies on another cut of the crystal, so that change includes rearranging the film from one cut to the other. Some of its molecules are on no cation, and its levels depend on how those are turned, so they aren't compared.", "r²SCAN+rVV10": 1.11}]}]}